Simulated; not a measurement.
{"material": "P4₂/mnm IrO₂(100) on R-3m RbLaSe₂(10-14)", "family": "metals on semiconductors and insulators", "design": {"substrate": "RbLaSe2", "film": "IrO2", "fit": 1}, "method": "One abrupt interface between two stoichiometric slabs in vacuum, at 0 K, with the film strained to the substrate. Indices are on the axes of each space group's standard setting. Each crystal was relaxed beforehand in r²SCAN+rVV10 in VASP. The learned potential PET-MAD ranked its faces and endings, and with D3 chose the arrangement, and but for magnetic metals and some other magnets set the film's thinning and inner displacements and each slab's far face, which DFT holds as they are. r²SCAN+rVV10 in our DFT code (PAW, 480 eV, dipole correction) relaxed up to 6 Å on each side of the interface, and the same atoms of each slab alone, for up to three pairs of endings. The values are those of the pair with the highest work of separation less the cost of its two cuts, which is the potential's less what the bare slabs gain in DFT. Band edges are those of the unstrained bulk crystals in HSE06, plus any spin–orbit shift from r²SCAN in VASP, lined up by the atoms' potentials in each slab's middle, and followed to the interface along any field there.", "check_against_measurements": {"summary": "The barriers were compared with published measurements on 249 pairs, whatever face was measured and with a pair's two barriers related by its measured gap, and were 0.45 eV off for electrons and 0.53 for holes (root mean square), with the largest misses on wide gaps. Their differences between two substrates under one metal beat predicting none, though for electrons only narrowly without the gaps of over 5 eV, but those between two metals on one substrate didn't: they were 0.44 eV off against 0.38, though 70% of those measured at 0.2 eV or more had the right sign. The works were compared with those of 62 pairs, mostly from liquid drops on ceramics or glass and then raised by 28% (the median by which the solid metals' calculated surface energies exceed their liquids' measured surface tensions), and were 0.76 J/m² too high on average, most of all on nitrides, SiC and diamond, and their differences were worse than predicting none (1.04 against 0.54 J/m²). The dipole is unchecked. Where two metals' barriers were calculated to differ by 0.65 eV or more, the measured difference was typically a third of that, so a ranking of metals is the calculation's, and may not hold in real contacts. The 25 electron barriers that were calculated at 0.6 eV or less, with 1.5 eV or more for holes, were 0.5 eV too low on average. About a fifth of the library was added after this comparison: most of its magnets, ordered alloys and semimetals, every crystal of over 24 atoms, and those with Pr, Nd or a noble gas. Eleven electron barriers with those metals, seven of them Cr's, were then 0.77 eV off, or 0.43 without Cr on BN, which was 2.2 eV too low. Three more were stopped unfinished.", "properties": {"electron barrier": {"bar": "missed, with an error in a change of substrate of 0.63 eV, against a bar of 0.40 and 1.31 for predicting no change", "least_change_taken_as_resolved": "0.65 eV"}, "hole barrier": {"bar": "missed, with an error in a change of substrate of 0.80 eV, against a bar of 0.40 and 1.71 for predicting no change", "least_change_taken_as_resolved": "0.8 eV"}}, "failed": {"a barrier's change between two metals on one substrate": "an error of 0.44 eV, against a bar of 0.40 and 0.38 for predicting no change", "work of separation": "an error in a change of 1.04 J/m², against a bar of 0.45 and 0.54 for predicting no change"}}, "known_limit": "Against measurements of liquid metals on crystals with a gap, this method's works of separation did worse than predicting no change. They are those of ideal, clean faces, and can be many times the measured ones, above all on diamond, SiC and nitrides. Our DFT code often warns that a k-mesh, which is shifted off Γ, lacks the crystal's symmetry. For 107 bulk crystals with that warning, the HSE06 gaps were within 0.1 eV of VASP's. Its effect on the slabs is untested.", "warnings": ["Nothing tests how far the two crystals would react in time, or whether this interface could be grown. Other faces, endings or oxygen contents can give very different values."], "substrate": {"formula": "RbLaSe2", "space_group": "R-3m", "lattice_lengths_A": [4.443, 4.443, 23.658], "face": "(10-14)", "cells_in_the_ending": 1, "outer_planes_before_relaxing": "RbLaSe, Se at 0.4 Å", "on_the_relaxed_bare_face": "each element's outermost atom lies at a depth of 0.0 Å for Se, 0.0 Å for Rb and 0.3 Å for La", "hse06_gap_eV": 2.87, "r2scan_rvv10_gap_without_spin_orbit_coupling_eV": 2.58, "spin_orbit_coupling_included": true, "bare_ionisation_energy_eV": 5.04, "bare_electron_affinity_eV": 2.17}, "film": {"formula": "IrO2", "space_group": "P4_2/mnm", "lattice_lengths_A": [4.47, 4.47, 3.159], "face": "(100)", "cells_in_the_ending": 1, "outer_planes_before_relaxing": "O, Ir at 0.9 Å, O at 1.7 Å, O at 2.2 Å", "on_the_relaxed_bare_face": "each element's outermost atom lies at a depth of 0.0 Å for O and 0.9 Å for Ir", "note": "The lattice lengths are the unstrained crystal's, and the bare levels the strained film's.", "bare_work_function_eV": 6.11}, "fit": "3 cells of IrO₂(100) on 1 of RbLaSe₂(10-14), with [010] along [1-210], in 41.8 Å² and 78 atoms; the film is strained by −0.6% and −0.7% in the plane and +1.0% along its normal", "values": {"electron_barrier_eV": 1.43, "hole_barrier_eV": 1.44, "work_of_separation_J_per_m2": 1.49, "shortest_distance_across_A": 2.16, "interface_dipole_eV": 2.51}, "standard_errors": {}, "definitions": {"electron_barrier_eV": "The substrate's conduction edge less the Fermi level.", "hole_barrier_eV": "The Fermi level less the substrate's valence edge.", "work_of_separation_J_per_m2": "The energy to part the interface into two relaxed slabs, with the film still strained.", "shortest_distance_across_A": "The shortest distance between an atom of the substrate and one of the film.", "interface_dipole_eV": "How far joining raises the film's levels against the substrate's, from where a common vacuum level puts them."}, "search": ["the learned potential PET-MAD, with D3's dispersion, relaxed 32 placings, and has a work of separation of 1.23 J/m² for this one", "RbLaSe₂ ends, before relaxing and in one cell of its face, in RbLaSe, Se at 0.4 Å", "IrO₂ ends, before relaxing and in one cell of its face, in O, Ir at 0.9 Å, O at 1.7 Å, O at 2.2 Å"], "other_endings": [], "bonding": "shortest distance across 2.16 Å (O–La, the film's atom first); contacts within 1.17 times their covalent radii and 0.7 Å of both atoms' shortest: O–La 2.4 per nm² at 2.16 Å, Ir–Se 4.8 per nm² at 2.55–2.80 Å, O–Rb 4.8 per nm² at 2.68–2.69 Å, Ir–Rb 2.4 per nm² at 3.34 Å", "structure": {"cell_A": [[4.443, 0.0, 0.0], [0.0, 9.408, 0.0], [0.0, 0.0, 44.8]], "symbols": "Se Rb La Se Se Rb La Se Se Rb La Se Se Rb La Se Se Rb La Se Se Rb La Se O Ir O O Ir O O Ir O O Ir O O Ir O O Ir O O Ir O O Ir O O Ir O O Ir O O Ir O O Ir O O Ir O O Ir O O Ir O O Ir O O Ir O O Ir O", "substrate_atoms": 24, "positions_from_the_learned_potential_A": [[0.0, 1.65, 6.57], [2.22, 8.34, 6.65], [2.22, 3.54, 6.95], [4.44, 5.63, 6.96], [2.22, 3.69, 9.86], [4.44, 1.02, 9.96], [4.44, 5.77, 9.95], [2.21, 7.8, 10.15], [4.44, 5.76, 12.99], [2.22, 3.11, 13.18], [2.22, 7.82, 13.18], [4.44, 0.46, 13.38], [2.22, 7.86, 16.21], [4.44, 5.21, 16.41], [4.44, 0.51, 16.41], [2.22, 2.56, 16.6], [0.01, 0.55, 19.4], [2.23, 7.31, 19.76], [2.24, 2.63, 19.63], [0.01, 4.67, 19.76], [2.26, 2.61, 22.57], [4.33, 9.4, 22.85], [0.02, 4.59, 22.86], [2.28, 6.59, 23.42], [2.92, 3.21, 38.23], [3.46, 4.78, 37.22], [4.39, 3.21, 36.37], [2.17, 4.78, 35.8], [1.27, 3.22, 34.96], [0.39, 4.78, 34.1], [2.61, 3.21, 33.54], [3.49, 4.78, 32.68], [4.37, 3.21, 31.84], [2.15, 4.78, 31.26], [1.26, 3.22, 30.42], [0.36, 4.78, 29.57], [2.58, 3.23, 28.97], [3.5, 4.79, 28.11], [4.41, 3.21, 27.35], [2.22, 4.79, 26.6], [1.25, 3.18, 25.93], [0.33, 4.73, 25.05], [2.92, 6.35, 38.23], [3.46, 7.92, 37.22], [4.39, 6.35, 36.37], [2.17, 7.92, 35.8], [1.27, 6.35, 34.96], [0.39, 7.92, 34.1], [2.61, 6.35, 33.54], [3.49, 7.92, 32.68], [4.37, 6.35, 31.84], [2.15, 7.92, 31.26], [1.26, 6.35, 30.41], [0.37, 7.91, 29.59], [2.59, 6.34, 28.97], [3.5, 7.89, 28.15], [0.01, 6.35, 27.32], [2.23, 7.9, 26.66], [1.27, 6.38, 25.75], [0.35, 8.01, 25.11], [2.92, 0.08, 38.23], [3.46, 1.65, 37.22], [4.39, 0.08, 36.37], [2.17, 1.65, 35.8], [1.27, 0.08, 34.96], [0.39, 1.65, 34.1], [2.61, 0.08, 33.54], [3.49, 1.65, 32.68], [4.37, 0.08, 31.84], [2.15, 1.64, 31.26], [1.26, 0.07, 30.42], [0.37, 1.65, 29.6], [2.58, 0.07, 28.99], [3.5, 1.65, 28.17], [4.41, 0.08, 27.43], [2.24, 1.64, 26.69], [1.22, 0.07, 26.01], [0.49, 1.58, 25.05]], "relaxed_positions_A": [[0.0, 1.65, 6.57], [2.22, 8.34, 6.65], [2.22, 3.54, 6.95], [4.44, 5.63, 6.96], [2.22, 3.69, 9.86], [4.44, 1.02, 9.96], [4.44, 5.77, 9.95], [2.21, 7.8, 10.15], [4.44, 5.76, 12.99], [2.22, 3.11, 13.18], [2.22, 7.82, 13.18], [4.44, 0.46, 13.38], [2.22, 7.86, 16.21], [4.44, 5.21, 16.41], [4.44, 0.51, 16.41], [2.22, 2.56, 16.6], [-0.01, 0.58, 19.42], [2.2, 7.32, 19.67], [2.21, 2.62, 19.64], [-0.01, 4.64, 19.67], [2.27, 2.72, 22.88], [4.26, 9.4, 22.71], [0.04, 4.75, 22.75], [2.29, 6.71, 23.16], [2.99, 3.16, 37.89], [3.53, 4.73, 36.88], [4.46, 3.16, 36.03], [2.25, 4.73, 35.46], [1.35, 3.16, 34.62], [0.46, 4.73, 33.76], [2.68, 3.16, 33.2], [3.56, 4.73, 32.34], [4.44, 3.16, 31.5], [2.22, 4.73, 30.92], [1.34, 3.16, 30.08], [0.44, 4.73, 29.24], [2.67, 3.18, 28.63], [3.57, 4.73, 27.77], [4.55, 3.17, 27.04], [2.3, 4.74, 26.26], [1.35, 3.13, 25.49], [0.3, 4.74, 24.89], [2.99, 6.3, 37.89], [3.53, 7.87, 36.88], [4.46, 6.3, 36.03], [2.25, 7.87, 35.46], [1.35, 6.3, 34.62], [0.46, 7.87, 33.76], [2.68, 6.3, 33.2], [3.56, 7.87, 32.34], [4.44, 6.3, 31.5], [2.22, 7.86, 30.92], [1.34, 6.29, 30.08], [0.45, 7.86, 29.27], [2.66, 6.28, 28.64], [3.57, 7.85, 27.83], [0.08, 6.29, 27.05], [2.29, 7.87, 26.36], [1.34, 6.35, 25.5], [0.37, 7.94, 24.91], [2.99, 0.03, 37.89], [3.53, 1.6, 36.88], [4.46, 0.03, 36.03], [2.25, 1.6, 35.46], [1.35, 0.03, 34.62], [0.46, 1.6, 33.76], [2.68, 0.03, 33.2], [3.56, 1.6, 32.34], [4.44, 0.02, 31.5], [2.22, 1.59, 30.92], [1.34, 0.02, 30.09], [0.45, 1.6, 29.27], [2.66, 0.03, 28.65], [3.58, 1.62, 27.83], [4.51, 0.02, 27.14], [2.32, 1.6, 26.33], [1.3, 0.03, 25.7], [0.45, 1.52, 24.83]], "largest_force_eV_per_A": 0.063}, "run_times": ["structure search with the learned potential PET-MAD and D3 (78 atoms): 184 s on 16 vCPUs (AMD EPYC).", "r²SCAN+rVV10 potentials and edges of a bulk crystal in our DFT code (4 atoms): 5 s on 16 vCPUs (AMD EPYC).", "HSE06 band edges of a bulk crystal in our DFT code (4 atoms): 10 s on 16 vCPUs (AMD EPYC).", "r²SCAN+rVV10 relaxation of a slab in our DFT code, 3 runs (24 to 78 atoms): 27 to 473 s each on 16 vCPUs (AMD EPYC, Intel Xeon).", "r²SCAN+rVV10 single point of a slab in our DFT code, 3 runs (24 to 78 atoms): 39 to 130 s each on 16 vCPUs (AMD EPYC)."]}